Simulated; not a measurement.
{"material": "I4₁/amd ZrSiO₄(110) on P4₂/mnm SnO₂(101)", "family": "junctions of semiconductors and insulators", "design": {"substrate": "SnO2", "film": "ZrSiO4", "fit": 1}, "method": "One abrupt interface between two stoichiometric slabs in vacuum, at 0 K, with the film strained to the substrate. Indices are on the axes of each space group's standard setting. Each crystal was relaxed beforehand in r²SCAN+rVV10 in VASP. The learned potential PET-MAD ranked its faces and endings, and with D3 chose the arrangement, and but for magnetic metals and some other magnets set the film's thinning and inner displacements and each slab's far face, which DFT holds as they are. r²SCAN+rVV10 in our DFT code (PAW, 480 eV, dipole correction) relaxed up to 6 Å on each side of the interface, and the same atoms of each slab alone, for up to three pairs of endings. The values are those of the pair with the highest work of separation less the cost of its two cuts, which is the potential's less what the bare slabs gain in DFT. Band edges are those of the unstrained bulk crystals in HSE06, plus any spin–orbit shift from r²SCAN in VASP, lined up by the atoms' potentials in each slab's middle, and followed to the interface along any field there.", "check_against_measurements": {"summary": "The valence offsets were compared with published measurements on 103 pairs, whatever face was measured, and the conduction offsets on 40, many of them derived from measured gaps. They were 0.91 and 0.93 eV off (root mean square). Half of the valence offsets were within 0.38 eV, but 19 missed by over 1 eV, and the worst by 3.9 eV. Sorted afterwards, those with a face that is said to be made neutral by a partly filled plane, or with a warning of a field, did no better than predicting no change, and those with a gap of over 6 eV were about 1.2 eV off. The work and the dipole are unchecked. About a fifth of the library was added after this comparison: most of its magnets, ordered alloys and semimetals, every crystal of over 24 atoms, and those with Pr, Nd or a noble gas.", "properties": {"valence offset": {"bar": "missed, with a mean error in a change of 0.92 eV, against a bar of 0.35 and 1.76 for predicting no change", "least_change_taken_as_resolved": "0.95 eV"}, "conduction offset": {"bar": "missed, with a mean error in a change of 0.70 eV, against a bar of 0.35 and 1.42 for predicting no change", "least_change_taken_as_resolved": "0.95 eV"}}}, "warnings": ["Nothing tests how far the two crystals would react in time, or whether this interface could be grown. Other faces, endings or oxygen contents can give very different values."], "caution": "Some of these results are doubtful; see the notes after them.", "substrate": {"formula": "SnO2", "space_group": "P4_2/mnm", "lattice_lengths_A": [4.752, 4.752, 3.205], "face": "(101)", "cells_in_the_ending": 1, "outer_planes_before_relaxing": "O₂, Sn₂ at 0.8 Å, O₂ at 1.6 Å, O₂ at 2.7 Å", "on_the_relaxed_bare_face": "each element's outermost atom lies at a depth of 0.0 Å for O and 0.9 Å for Sn", "hse06_gap_eV": 2.85, "r2scan_rvv10_gap_without_spin_orbit_coupling_eV": 1.75, "spin_orbit_coupling_included": true, "bare_ionisation_energy_eV": 8.7, "bare_electron_affinity_eV": 5.85}, "film": {"formula": "ZrSiO4", "space_group": "I4_1/amd", "lattice_lengths_A": [6.605, 6.605, 5.99], "face": "(110)", "cells_in_the_ending": 1, "outer_planes_before_relaxing": "O₂, ZrSi at 0.9 Å, O₂ at 1.7 Å, O₂ at 2.3 Å", "on_the_relaxed_bare_face": "each element's outermost atom lies at a depth of 0.0 Å for O, 0.8 Å for Si and 1.1 Å for Zr", "note": "The lattice lengths are the unstrained crystal's, and the bare levels the strained film's.", "hse06_gap_eV": 6.49, "r2scan_rvv10_gap_without_spin_orbit_coupling_eV": 5.27, "spin_orbit_coupling_included": true, "bare_ionisation_energy_eV": 9.42, "bare_electron_affinity_eV": 2.93}, "fit": "2 cells of ZrSiO₄(110) on 2 of SnO₂(101), with [001] along [10-1], in 54.5 Å² and 180 atoms; the film is strained by +1.7% and −4.3% in the plane and +1.2% along its normal", "values": {"valence_offset_eV": -0.17, "conduction_offset_eV": 3.46, "work_of_separation_J_per_m2": 1.71, "shortest_distance_across_A": 1.76, "interface_dipole_eV": 0.55, "alignment": "straddling (type I), with the lower conduction edge in SnO₂ and the higher valence edge in SnO₂"}, "standard_errors": {}, "definitions": {"valence_offset_eV": "The film's valence edge less the substrate's.", "conduction_offset_eV": "The film's conduction edge less the substrate's.", "work_of_separation_J_per_m2": "The energy to part the interface into two relaxed slabs, with the film still strained.", "shortest_distance_across_A": "The shortest distance between an atom of the substrate and one of the film.", "interface_dipole_eV": "How far joining raises the film's levels against the substrate's, from where a common vacuum level puts them."}, "search": ["the learned potential PET-MAD, with D3's dispersion, relaxed 32 placings, and has a work of separation of 1.67 J/m² for this one", "SnO₂ ends, before relaxing and in one cell of its face, in O₂, Sn₂ at 0.8 Å, O₂ at 1.6 Å, O₂ at 2.7 Å", "ZrSiO₄ ends, before relaxing and in one cell of its face, in O₂, ZrSi at 0.9 Å, O₂ at 1.7 Å, O₂ at 2.3 Å"], "other_endings": [], "bonding": "shortest distance across 1.76 Å (Si–O, the film's atom first); contacts within 1.17 times their covalent radii and 0.7 Å of both atoms' shortest: Si–O 3.7 per nm² at 1.76–1.79 Å, O–Sn 7.3 per nm² at 1.97–2.10 Å, Zr–O 3.7 per nm² at 2.16 Å", "structure": {"cell_A": [[0.0, 5.732, 0.0], [-9.504, 0.0, 0.0], [0.0, 0.0, 50.4]], "symbols": "O O Sn Sn O O O O Sn Sn O O O O Sn Sn O O O O Sn Sn O O O O Sn Sn O O O O Sn Sn O O O O Sn Sn O O O O Sn Sn O O O O Sn Sn O O O O Sn Sn O O O O Sn Sn O O O O Sn Sn O O O O Sn Sn O O O O Sn Sn O O O O Zr Si O O O O Zr Si O O O O Zr Si O O O O Zr Si O O O O Zr Si O O O O Zr Si O O O O Zr Si O O O O Zr Si O O O O Zr Si O O O O Zr Si O O O O Zr Si O O O O Zr Si O O O O Zr Si O O O O Zr Si O O O O Zr Si O O O O Zr Si O O", "substrate_atoms": 84, "positions_from_the_learned_potential_A": [[-3.26, 3.85, 6.78], [-3.88, 0.99, 6.78], [-4.57, 5.09, 7.66], [-2.56, 2.23, 7.66], [-1.47, 0.51, 8.35], [-0.91, 3.38, 8.36], [-3.3, 2.03, 9.54], [-3.83, 4.89, 9.54], [-4.78, 3.22, 10.26], [-2.34, 0.36, 10.26], [-1.45, 4.43, 11.08], [-0.93, 1.57, 11.08], [-3.3, 0.23, 12.11], [-3.83, 3.1, 12.11], [-4.75, 1.44, 12.92], [-2.38, 4.3, 12.92], [-1.45, 2.64, 13.74], [-0.92, 5.51, 13.74], [-3.3, 4.17, 14.77], [-3.83, 1.31, 14.77], [-4.75, 5.38, 15.58], [-2.38, 2.51, 15.58], [-1.45, 0.85, 16.39], [-0.92, 3.71, 16.39], [-3.3, 2.38, 17.42], [-3.83, 5.25, 17.42], [-4.75, 3.58, 18.24], [-2.38, 0.72, 18.24], [-1.45, 4.79, 19.05], [-0.92, 1.92, 19.05], [-3.32, 0.55, 20.07], [-3.79, 3.44, 20.05], [-4.72, 1.83, 20.88], [-2.36, 4.63, 20.89], [-1.35, 3.06, 21.81], [-0.98, 0.19, 21.7], [-3.32, 4.43, 22.71], [-3.72, 1.6, 22.65], [-4.81, 5.68, 23.35], [-2.38, 2.82, 23.64], [-1.18, 1.39, 24.45], [-1.07, 4.23, 24.6], [-8.01, 3.85, 6.78], [-8.63, 0.99, 6.78], [-9.32, 5.09, 7.66], [-7.31, 2.23, 7.66], [-6.22, 0.51, 8.35], [-5.66, 3.38, 8.36], [-8.05, 2.03, 9.54], [-8.58, 4.89, 9.54], [-0.03, 3.22, 10.26], [-7.1, 0.36, 10.26], [-6.2, 4.43, 11.08], [-5.68, 1.57, 11.08], [-8.05, 0.23, 12.11], [-8.58, 3.1, 12.11], [0.0, 1.44, 12.92], [-7.13, 4.3, 12.92], [-6.2, 2.64, 13.74], [-5.68, 5.51, 13.74], [-8.05, 4.17, 14.77], [-8.58, 1.31, 14.77], [0.0, 5.38, 15.58], [-7.13, 2.51, 15.58], [-6.2, 0.85, 16.39], [-5.68, 3.71, 16.39], [-8.05, 2.38, 17.42], [-8.58, 5.25, 17.42], [0.0, 3.58, 18.24], [-7.13, 0.72, 18.24], [-6.2, 4.79, 19.05], [-5.68, 1.92, 19.05], [-8.09, 0.55, 20.05], [-8.56, 3.42, 20.05], [-9.47, 1.81, 20.9], [-7.15, 4.63, 20.88], [-6.13, 3.07, 21.78], [-5.75, 0.21, 21.63], [-8.12, 4.45, 22.68], [-8.41, 1.55, 22.67], [-0.01, 5.71, 23.45], [-7.11, 2.87, 23.65], [-5.87, 1.43, 24.53], [-5.83, 4.28, 24.43], [-3.05, 4.63, 43.62], [-6.54, 4.3, 43.62], [-7.17, 0.16, 42.53], [-7.17, 3.03, 42.81], [-1.44, 4.96, 41.86], [-8.16, 3.97, 41.86], [-0.95, 2.62, 41.12], [-8.65, 0.57, 41.12], [-0.04, 4.46, 40.3], [-4.8, 4.46, 40.26], [-8.68, 2.63, 39.4], [-0.91, 0.56, 39.4], [-8.04, 4.87, 38.81], [-1.55, 4.06, 38.8], [-7.17, 3.03, 37.92], [-7.17, 0.17, 37.92], [-6.31, 4.87, 37.04], [-3.28, 4.06, 37.04], [-0.91, 5.5, 36.44], [-8.69, 3.43, 36.44], [-4.8, 4.46, 35.56], [-0.04, 4.46, 35.56], [-8.68, 5.5, 34.68], [-0.91, 3.43, 34.68], [-3.29, 4.87, 34.07], [-6.3, 4.06, 34.07], [-2.42, 3.03, 33.19], [-7.17, 3.03, 33.19], [-1.56, 4.87, 32.31], [-8.04, 4.06, 32.31], [-0.91, 2.63, 31.71], [-8.69, 0.57, 31.71], [-0.04, 4.46, 30.83], [-4.8, 4.46, 30.83], [-8.64, 2.63, 29.98], [-0.9, 0.58, 29.92], [-7.99, 4.87, 29.41], [-1.52, 4.07, 29.35], [-7.2, 3.02, 28.43], [-7.16, 0.16, 28.5], [-6.44, 4.84, 27.51], [-3.32, 4.08, 27.71], [-0.96, 5.45, 26.87], [-9.05, 3.47, 27.27], [-0.07, 1.57, 26.29], [-9.45, 4.38, 25.93], [-8.56, 5.65, 25.3], [-8.47, 2.98, 25.12], [-7.8, 1.76, 43.62], [-1.79, 1.43, 43.62], [-2.42, 3.03, 42.53], [-2.42, 0.17, 42.81], [-6.19, 2.1, 41.86], [-3.41, 1.1, 41.86], [-5.7, 5.49, 41.12], [-3.89, 3.44, 41.12], [-4.8, 1.6, 40.3], [-0.04, 1.6, 40.26], [-3.93, 5.5, 39.4], [-5.66, 3.43, 39.4], [-3.29, 2.0, 38.81], [-6.3, 1.2, 38.8], [-2.42, 0.17, 37.92], [-2.42, 3.03, 37.92], [-1.56, 2.0, 37.04], [-8.04, 1.2, 37.04], [-5.66, 2.63, 36.44], [-3.93, 0.57, 36.44], [-0.04, 1.6, 35.56], [-4.8, 1.6, 35.56], [-3.93, 2.63, 34.68], [-5.66, 0.57, 34.68], [-8.04, 2.0, 34.07], [-1.55, 1.2, 34.07], [-7.17, 0.17, 33.19], [-2.42, 0.17, 33.19], [-6.31, 2.0, 32.31], [-3.28, 1.2, 32.31], [-5.66, 5.5, 31.71], [-3.93, 3.43, 31.71], [-4.8, 1.6, 30.83], [-0.04, 1.6, 30.83], [-3.9, 5.5, 29.99], [-5.65, 3.45, 29.91], [-3.24, 2.01, 29.44], [-6.27, 1.2, 29.32], [-2.46, 0.17, 28.43], [-2.41, 3.03, 28.53], [-1.7, 1.99, 27.53], [-8.05, 1.2, 27.66], [-5.68, 2.61, 26.78], [-4.23, 0.66, 27.23], [-4.77, 4.45, 26.3], [-4.66, 1.58, 25.84], [-3.62, 2.81, 25.34], [-3.87, 0.19, 25.07]], "relaxed_positions_A": [[-3.26, 3.85, 6.78], [-3.88, 0.99, 6.78], [-4.57, 5.09, 7.66], [-2.56, 2.23, 7.66], [-1.47, 0.51, 8.35], [-0.91, 3.38, 8.36], [-3.3, 2.03, 9.54], [-3.83, 4.89, 9.54], [-4.78, 3.22, 10.26], [-2.34, 0.36, 10.26], [-1.45, 4.43, 11.08], [-0.93, 1.57, 11.08], [-3.3, 0.23, 12.11], [-3.83, 3.1, 12.11], [-4.75, 1.44, 12.92], [-2.38, 4.3, 12.92], [-1.45, 2.64, 13.74], [-0.92, 5.51, 13.74], [-3.3, 4.17, 14.77], [-3.83, 1.31, 14.77], [-4.75, 5.38, 15.58], [-2.38, 2.51, 15.58], [-1.45, 0.85, 16.39], [-0.92, 3.71, 16.39], [-3.3, 2.38, 17.42], [-3.83, 5.25, 17.42], [-4.75, 3.58, 18.24], [-2.38, 0.72, 18.24], [-1.45, 4.79, 19.05], [-0.92, 1.92, 19.05], [-3.31, 0.56, 20.07], [-3.79, 3.45, 20.05], [-4.72, 1.84, 20.88], [-2.36, 4.63, 20.89], [-1.35, 3.06, 21.8], [-0.98, 0.19, 21.69], [-3.32, 4.43, 22.71], [-3.72, 1.6, 22.64], [-4.8, 5.68, 23.35], [-2.38, 2.82, 23.64], [-1.17, 1.39, 24.44], [-1.07, 4.23, 24.59], [-8.01, 3.85, 6.78], [-8.63, 0.99, 6.78], [-9.32, 5.09, 7.66], [-7.31, 2.23, 7.66], [-6.22, 0.51, 8.35], [-5.66, 3.38, 8.36], [-8.05, 2.03, 9.54], [-8.58, 4.89, 9.54], [-0.03, 3.22, 10.26], [-7.1, 0.36, 10.26], [-6.2, 4.43, 11.08], [-5.68, 1.57, 11.08], [-8.05, 0.23, 12.11], [-8.58, 3.1, 12.11], [0.0, 1.44, 12.92], [-7.13, 4.3, 12.92], [-6.2, 2.64, 13.74], [-5.68, 5.51, 13.74], [-8.05, 4.17, 14.77], [-8.58, 1.31, 14.77], [0.0, 5.38, 15.58], [-7.13, 2.51, 15.58], [-6.2, 0.85, 16.39], [-5.68, 3.71, 16.39], [-8.05, 2.38, 17.42], [-8.58, 5.25, 17.42], [0.0, 3.58, 18.24], [-7.13, 0.72, 18.24], [-6.2, 4.79, 19.05], [-5.68, 1.92, 19.05], [-8.09, 0.55, 20.05], [-8.56, 3.43, 20.05], [-9.47, 1.81, 20.9], [-7.15, 4.64, 20.88], [-6.13, 3.07, 21.78], [-5.75, 0.21, 21.63], [-8.12, 4.46, 22.67], [-8.41, 1.56, 22.67], [-0.01, 5.72, 23.44], [-7.11, 2.87, 23.65], [-5.86, 1.43, 24.53], [-5.83, 4.29, 24.42], [-3.05, 4.63, 43.62], [-6.54, 4.3, 43.62], [-7.18, 0.16, 42.53], [-7.18, 3.03, 42.82], [-1.44, 4.96, 41.86], [-8.17, 3.96, 41.86], [-0.95, 2.62, 41.12], [-8.65, 0.57, 41.12], [-0.05, 4.46, 40.3], [-4.8, 4.46, 40.26], [-8.68, 2.63, 39.4], [-0.92, 0.56, 39.4], [-8.04, 4.87, 38.81], [-1.56, 4.06, 38.81], [-7.17, 3.03, 37.92], [-7.18, 0.16, 37.93], [-6.31, 4.86, 37.04], [-3.29, 4.06, 37.04], [-0.91, 5.49, 36.44], [-8.69, 3.43, 36.44], [-4.8, 4.46, 35.56], [-0.05, 4.46, 35.56], [-8.68, 5.5, 34.68], [-0.91, 3.43, 34.68], [-3.29, 4.86, 34.08], [-6.31, 4.06, 34.07], [-2.42, 3.03, 33.19], [-7.18, 3.03, 33.2], [-1.56, 4.86, 32.31], [-8.04, 4.06, 32.32], [-0.91, 2.63, 31.71], [-8.69, 0.56, 31.71], [-0.05, 4.46, 30.83], [-4.8, 4.46, 30.83], [-8.65, 2.62, 29.98], [-0.9, 0.58, 29.91], [-8.0, 4.86, 29.41], [-1.52, 4.06, 29.35], [-7.2, 3.02, 28.44], [-7.17, 0.16, 28.5], [-6.45, 4.83, 27.51], [-3.32, 4.08, 27.71], [-0.95, 5.45, 26.87], [-9.07, 3.47, 27.27], [-0.07, 1.57, 26.29], [-9.44, 4.39, 25.93], [-8.56, 5.66, 25.29], [-8.46, 2.99, 25.12], [-7.8, 1.76, 43.62], [-1.79, 1.43, 43.62], [-2.42, 3.03, 42.53], [-2.42, 0.16, 42.82], [-6.19, 2.09, 41.86], [-3.41, 1.1, 41.86], [-5.7, 5.49, 41.12], [-3.9, 3.44, 41.12], [-4.8, 1.6, 40.3], [-0.05, 1.6, 40.26], [-3.93, 5.5, 39.4], [-5.67, 3.43, 39.4], [-3.29, 2.0, 38.81], [-6.31, 1.19, 38.81], [-2.42, 0.16, 37.92], [-2.42, 3.03, 37.93], [-1.56, 2.0, 37.04], [-8.04, 1.2, 37.04], [-5.66, 2.63, 36.44], [-3.94, 0.56, 36.44], [-0.05, 1.6, 35.56], [-4.8, 1.6, 35.56], [-3.93, 2.63, 34.68], [-5.66, 0.56, 34.68], [-8.04, 2.0, 34.08], [-1.56, 1.2, 34.07], [-7.17, 0.16, 33.19], [-2.42, 0.16, 33.2], [-6.31, 2.0, 32.31], [-3.29, 1.2, 32.32], [-5.66, 5.49, 31.71], [-3.94, 3.43, 31.71], [-4.8, 1.6, 30.83], [-0.05, 1.6, 30.83], [-3.91, 5.5, 29.98], [-5.66, 3.44, 29.91], [-3.24, 2.0, 29.43], [-6.27, 1.2, 29.32], [-2.46, 0.17, 28.43], [-2.42, 3.03, 28.53], [-1.71, 1.99, 27.52], [-8.05, 1.2, 27.66], [-5.68, 2.61, 26.78], [-4.25, 0.65, 27.23], [-4.78, 4.45, 26.31], [-4.66, 1.58, 25.84], [-3.63, 2.81, 25.33], [-3.87, 0.19, 25.07]], "largest_force_eV_per_A": 0.075}, "notes_on_the_results": {"warnings": ["The joined cell has rearranged, moving an atom of O in ZrSiO₄ by 2.0 Å, and another search could end elsewhere."]}, "run_times": ["structure search with the learned potential PET-MAD and D3 (180 atoms): 506 s on 16 vCPUs (AMD EPYC).", "r²SCAN+rVV10 potentials and edges of a bulk crystal in our DFT code, 2 runs (6 to 12 atoms): 5 to 6 s each on 16 vCPUs (AMD EPYC, Intel Xeon).", "HSE06 band edges of a bulk crystal in our DFT code, 2 runs (6 to 12 atoms): 5 to 9 s each on 16 vCPUs (AMD EPYC).", "r²SCAN+rVV10 relaxation of a slab in our DFT code, 3 runs (84 to 180 atoms): 52 to 343 s each on 16 vCPUs (AMD EPYC).", "r²SCAN+rVV10 single point of a slab in our DFT code, 3 runs (84 to 180 atoms): 35 to 126 s each on 16 vCPUs (AMD EPYC, Intel Xeon)."]}